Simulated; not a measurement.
{"material": "P4/mmm CoPt(001) on R-3m NaRhO₂(10-14)", "family": "metals on semiconductors and insulators", "design": {"substrate": "NaRhO2", "film": "CoPt", "fit": 1}, "method": "One abrupt interface between two stoichiometric slabs in vacuum, at 0 K, with the film strained to the substrate. Indices are on the axes of each space group's standard setting. Each crystal was relaxed beforehand in r²SCAN+rVV10 in VASP. The learned potential PET-MAD ranked its faces and endings, and with D3 chose the arrangement, and but for magnetic metals and some other magnets set the film's thinning and inner displacements and each slab's far face, which DFT holds as they are. r²SCAN+rVV10 in our DFT code (PAW, 480 eV, dipole correction) relaxed up to 6 Å on each side of the interface, and the same atoms of each slab alone, for up to three pairs of endings. The values are those of the pair with the highest work of separation less the cost of its two cuts, which is the potential's less what the bare slabs gain in DFT. Band edges are those of the unstrained bulk crystals in HSE06, plus any spin–orbit shift from r²SCAN in VASP, lined up by the atoms' potentials in each slab's middle, and followed to the interface along any field there.", "check_against_measurements": {"summary": "The barriers were compared with published measurements on 249 pairs, whatever face was measured and with a pair's two barriers related by its measured gap, and were 0.45 eV off for electrons and 0.53 for holes (root mean square), with the largest misses on wide gaps. Their differences between two substrates under one metal beat predicting none, though for electrons only narrowly without the gaps of over 5 eV, but those between two metals on one substrate didn't: they were 0.44 eV off against 0.38, though 70% of those measured at 0.2 eV or more had the right sign. The works were compared with those of 62 pairs, mostly from liquid drops on ceramics or glass and then raised by 28% (the median by which the solid metals' calculated surface energies exceed their liquids' measured surface tensions), and were 0.76 J/m² too high on average, most of all on nitrides, SiC and diamond, and their differences were worse than predicting none (1.04 against 0.54 J/m²). The dipole is unchecked. Where two metals' barriers were calculated to differ by 0.65 eV or more, the measured difference was typically a third of that, so a ranking of metals is the calculation's, and may not hold in real contacts. The 25 electron barriers that were calculated at 0.6 eV or less, with 1.5 eV or more for holes, were 0.5 eV too low on average. About a fifth of the library was added after this comparison: most of its magnets, ordered alloys and semimetals, every crystal of over 24 atoms, and those with Pr, Nd or a noble gas. Eleven electron barriers with those metals, seven of them Cr's, were then 0.77 eV off, or 0.43 without Cr on BN, which was 2.2 eV too low. Three more were stopped unfinished.", "properties": {"electron barrier": {"bar": "missed, with an error in a change of substrate of 0.63 eV, against a bar of 0.40 and 1.31 for predicting no change", "least_change_taken_as_resolved": "0.65 eV"}, "hole barrier": {"bar": "missed, with an error in a change of substrate of 0.80 eV, against a bar of 0.40 and 1.71 for predicting no change", "least_change_taken_as_resolved": "0.8 eV"}}, "failed": {"a barrier's change between two metals on one substrate": "an error of 0.44 eV, against a bar of 0.40 and 0.38 for predicting no change", "work of separation": "an error in a change of 1.04 J/m², against a bar of 0.45 and 0.54 for predicting no change"}}, "known_limit": "Against measurements of liquid metals on crystals with a gap, this method's works of separation did worse than predicting no change. They are those of ideal, clean faces, and can be many times the measured ones, above all on diamond, SiC and nitrides. Our DFT code often warns that a k-mesh, which is shifted off Γ, lacks the crystal's symmetry. For 107 bulk crystals with that warning, the HSE06 gaps were within 0.1 eV of VASP's. Its effect on the slabs is untested.", "warnings": ["Nothing tests how far the two crystals would react in time, or whether this interface could be grown. Other faces, endings or oxygen contents can give very different values."], "substrate": {"formula": "NaRhO2", "space_group": "R-3m", "lattice_lengths_A": [3.111, 3.111, 15.156], "face": "(10-14)", "cells_in_the_ending": 1, "outer_planes_before_relaxing": "NaRhO₂, NaRhO₂ at 2.3 Å", "on_the_relaxed_bare_face": "each element's outermost atom lies at a depth of 0.0 Å for Na, 0.0 Å for O and 0.2 Å for Rh", "hse06_gap_eV": 3.25, "r2scan_rvv10_gap_without_spin_orbit_coupling_eV": 1.73, "spin_orbit_coupling_included": true, "bare_ionisation_energy_eV": 5.02, "bare_electron_affinity_eV": 1.77}, "film": {"formula": "CoPt", "space_group": "P4/mmm", "lattice_lengths_A": [2.672, 2.672, 3.711], "face": "(001)", "cells_in_the_ending": 1, "outer_planes_before_relaxing": "Co, Pt at 1.9 Å", "on_the_relaxed_bare_face": "each element's outermost atom lies at a depth of 0.0 Å for Co and 1.7 Å for Pt", "note": "The lattice lengths are the unstrained crystal's, and the bare levels the strained film's.", "bare_work_function_eV": 4.35}, "fit": "5 cells of CoPt(001) on 2 of NaRhO₂(10-14), with [2-10] along [20-2-1], in 38.6 Å² and 112 atoms; the film is strained by +4.1% and +3.8% in the plane and −4.3% along its normal", "values": {"electron_barrier_eV": 2.0, "hole_barrier_eV": 1.25, "work_of_separation_J_per_m2": 2.34, "shortest_distance_across_A": 1.9, "interface_dipole_eV": 0.58}, "standard_errors": {}, "definitions": {"electron_barrier_eV": "The substrate's conduction edge less the Fermi level.", "hole_barrier_eV": "The Fermi level less the substrate's valence edge.", "work_of_separation_J_per_m2": "The energy to part the interface into two relaxed slabs, with the film still strained.", "shortest_distance_across_A": "The shortest distance between an atom of the substrate and one of the film.", "interface_dipole_eV": "How far joining raises the film's levels against the substrate's, from where a common vacuum level puts them."}, "search": ["the learned potential PET-MAD, with D3's dispersion, relaxed 32 placings of 2 pairs of endings, and has a work of separation of 2.55 J/m² for this one", "NaRhO₂ ends, before relaxing and in one cell of its face, in NaRhO₂, NaRhO₂ at 2.3 Å", "CoPt ends, before relaxing and in one cell of its face, in Co, Pt at 1.9 Å", "the potential has no spin, and was given Ni in place of Co", "in the search, ferromagnetic CoPt kept its bulk's structure throughout"], "other_endings": ["in the same DFT with CoPt ending in Pt, Co at 1.9 Å, which ranks 0.49 J/m² behind: electron barrier 2.06 eV, hole barrier 1.18 eV, dipole +1.46 eV and work of separation 1.82 J/m², with a bare work function of 5.29 eV for CoPt and Pt–O nearest across (its joined cell's furthest atom, of Pt, moved 0.31 Å; less sure, for a field in a slab)"], "bonding": "shortest distance across 1.90 Å (Co–O, the film's atom first); contacts within 1.17 times their covalent radii and 0.7 Å of both atoms' shortest: Co–O 5.2 per nm² at 1.90–1.93 Å, Co–Rh 7.8 per nm² at 2.34–2.53 Å, Co–Na 7.8 per nm² at 2.73–3.32 Å", "structure": {"cell_A": [[0.0, 6.199, 0.0], [-6.222, 0.0, 0.0], [0.0, 0.0, 46.08]], "symbols": "O Na Rh O O Na Rh O O Na Rh O O Na Rh O O Na Rh O O Na Rh O O Na Rh O O Na Rh O O Na Rh O O Na Rh O O Na Rh O O Na Rh O O Na Rh O O Na Rh O O Na Rh O O Na Rh O O Na Rh O O Na Rh O Pt Co Pt Co Pt Co Pt Co Pt Co Pt Co Pt Co Pt Co Pt Co Pt Co Pt Co Pt Co Pt Co Pt Co Pt Co Pt Co Pt Co Pt Co Pt Co Pt Co", "substrate_atoms": 72, "positions_from_the_learned_potential_A": [[-1.56, 1.68, 6.92], [-3.11, 6.12, 6.88], [-3.12, 2.98, 7.05], [-1.56, 4.36, 7.14], [-3.11, 3.2, 9.03], [-1.56, 1.43, 9.19], [-1.56, 4.56, 9.19], [-3.11, 5.9, 9.32], [-1.56, 4.76, 11.27], [-3.11, 3.03, 11.39], [-3.11, 6.12, 11.38], [-1.56, 1.29, 11.5], [-3.11, 0.13, 13.43], [-1.56, 4.59, 13.56], [-1.56, 1.49, 13.56], [-3.11, 2.85, 13.7], [-1.56, 1.7, 15.62], [-3.11, 6.15, 15.76], [-3.11, 3.05, 15.76], [-1.56, 4.41, 15.9], [-0.0, 3.26, 17.82], [-1.56, 1.52, 17.96], [-1.56, 4.62, 17.96], [-3.11, 5.97, 18.09], [-1.55, 4.8, 20.02], [-3.11, 3.06, 20.12], [-3.11, 6.16, 20.14], [-1.55, 1.32, 20.26], [-6.22, 0.14, 22.22], [-1.55, 4.58, 22.33], [-1.55, 1.52, 22.33], [-3.1, 2.89, 22.39], [-1.57, 1.69, 24.37], [-3.22, 6.16, 24.43], [-3.1, 3.05, 24.61], [-1.53, 4.33, 25.0], [-4.67, 1.68, 6.92], [-0.0, 6.12, 6.88], [-0.01, 2.98, 7.05], [-4.67, 4.36, 7.14], [-0.0, 3.2, 9.03], [-4.67, 1.43, 9.19], [-4.67, 4.56, 9.19], [-0.0, 5.9, 9.32], [-4.67, 4.76, 11.27], [-0.0, 3.03, 11.39], [-0.0, 6.12, 11.38], [-4.67, 1.29, 11.5], [-6.22, 0.13, 13.43], [-4.67, 4.59, 13.56], [-4.67, 1.49, 13.56], [-6.22, 2.85, 13.7], [-4.67, 1.7, 15.62], [-6.22, 6.15, 15.76], [-6.22, 3.05, 15.76], [-4.67, 4.41, 15.9], [-3.11, 3.26, 17.82], [-4.67, 1.52, 17.96], [-4.67, 4.62, 17.96], [-6.22, 5.97, 18.09], [-4.66, 4.8, 20.02], [-6.22, 3.06, 20.13], [-6.22, 6.16, 20.15], [-4.67, 1.32, 20.25], [-3.11, 0.15, 22.2], [-4.67, 4.59, 22.36], [-4.67, 1.53, 22.31], [-6.22, 2.88, 22.46], [-4.65, 1.71, 24.33], [-0.06, 6.12, 24.52], [-6.21, 2.99, 24.71], [-4.69, 4.42, 24.97], [-4.11, 0.81, 39.2], [-5.98, 1.43, 37.42], [-4.11, 0.81, 35.65], [-5.98, 1.43, 33.87], [-4.11, 0.81, 32.1], [-5.98, 1.43, 30.32], [-4.11, 0.81, 28.55], [-5.98, 1.43, 26.77], [-1.62, 2.05, 39.2], [-3.49, 2.67, 37.42], [-1.62, 2.05, 35.65], [-3.49, 2.67, 33.87], [-1.62, 2.05, 32.1], [-3.49, 2.67, 30.32], [-1.62, 2.05, 28.55], [-3.49, 2.67, 26.77], [-2.87, 4.53, 39.2], [-4.73, 5.15, 37.42], [-2.87, 4.53, 35.65], [-4.73, 5.15, 33.87], [-2.87, 4.53, 32.1], [-4.73, 5.15, 30.32], [-2.87, 4.53, 28.55], [-4.73, 5.15, 26.77], [-0.38, 5.77, 39.2], [-2.24, 0.19, 37.42], [-0.38, 5.77, 35.65], [-2.24, 0.19, 33.87], [-0.38, 5.77, 32.1], [-2.24, 0.19, 30.32], [-0.38, 5.77, 28.55], [-2.24, 0.19, 26.77], [-5.36, 3.29, 39.2], [-1.0, 3.91, 37.42], [-5.36, 3.29, 35.65], [-1.0, 3.91, 33.87], [-5.36, 3.29, 32.1], [-1.0, 3.91, 30.32], [-5.36, 3.29, 28.55], [-1.0, 3.91, 26.77]], "relaxed_positions_A": [[-1.56, 1.68, 6.92], [-3.11, 6.12, 6.88], [-3.12, 2.98, 7.05], [-1.56, 4.36, 7.14], [-3.11, 3.2, 9.03], [-1.56, 1.43, 9.19], [-1.56, 4.56, 9.19], [-3.11, 5.9, 9.32], [-1.56, 4.76, 11.27], [-3.11, 3.03, 11.39], [-3.11, 6.12, 11.38], [-1.56, 1.29, 11.5], [-3.11, 0.13, 13.43], [-1.56, 4.59, 13.56], [-1.56, 1.49, 13.56], [-3.11, 2.85, 13.7], [-1.56, 1.7, 15.62], [-3.11, 6.15, 15.76], [-3.11, 3.05, 15.76], [-1.56, 4.41, 15.9], [0.0, 3.26, 17.82], [-1.56, 1.52, 17.96], [-1.56, 4.62, 17.96], [-3.11, 5.97, 18.09], [-1.56, 4.81, 20.01], [-3.11, 3.06, 20.14], [-3.11, 6.17, 20.15], [-1.56, 1.32, 20.3], [-6.22, 0.14, 22.22], [-1.56, 4.56, 22.35], [-1.56, 1.51, 22.36], [-3.11, 2.86, 22.45], [-1.55, 1.64, 24.43], [-3.15, 6.11, 24.42], [-3.08, 2.98, 24.73], [-1.51, 4.33, 24.83], [-4.67, 1.68, 6.92], [-0.0, 6.12, 6.88], [-0.01, 2.98, 7.05], [-4.67, 4.36, 7.14], [-0.0, 3.2, 9.03], [-4.67, 1.43, 9.19], [-4.67, 4.56, 9.19], [-0.0, 5.9, 9.32], [-4.67, 4.76, 11.27], [-0.0, 3.03, 11.39], [-0.0, 6.12, 11.38], [-4.67, 1.29, 11.5], [-6.22, 0.13, 13.43], [-4.67, 4.59, 13.56], [-4.67, 1.49, 13.56], [-6.22, 2.85, 13.7], [-4.67, 1.7, 15.62], [-6.22, 6.15, 15.76], [-6.22, 3.05, 15.76], [-4.67, 4.41, 15.9], [-3.11, 3.26, 17.82], [-4.67, 1.52, 17.96], [-4.67, 4.62, 17.96], [-6.22, 5.97, 18.09], [-4.67, 4.81, 20.01], [-6.22, 3.06, 20.14], [-6.22, 6.16, 20.16], [-4.67, 1.32, 20.29], [-3.11, 0.15, 22.2], [-4.67, 4.57, 22.35], [-4.66, 1.52, 22.35], [-6.22, 2.86, 22.47], [-4.64, 1.66, 24.41], [-0.03, 6.11, 24.5], [-6.19, 2.97, 24.7], [-4.65, 4.4, 24.83], [-4.12, 0.83, 39.21], [-5.99, 1.45, 37.44], [-4.12, 0.83, 35.66], [-5.99, 1.45, 33.89], [-4.12, 0.83, 32.11], [-5.97, 1.41, 30.35], [-4.15, 0.76, 28.51], [-5.94, 1.68, 26.83], [-1.63, 2.07, 39.21], [-3.5, 2.69, 37.44], [-1.63, 2.07, 35.66], [-3.5, 2.69, 33.89], [-1.63, 2.07, 32.11], [-3.52, 2.67, 30.33], [-1.58, 2.12, 28.65], [-3.53, 2.61, 27.0], [-2.87, 4.55, 39.21], [-4.74, 5.17, 37.44], [-2.87, 4.55, 35.66], [-4.74, 5.17, 33.89], [-2.87, 4.55, 32.11], [-4.77, 5.21, 30.34], [-2.85, 4.57, 28.55], [-4.69, 4.82, 26.68], [-0.39, 5.79, 39.21], [-2.25, 0.21, 37.44], [-0.39, 5.79, 35.66], [-2.25, 0.21, 33.89], [-0.39, 5.79, 32.11], [-2.22, 0.17, 30.32], [-0.33, 5.79, 28.36], [-2.23, 0.4, 26.94], [-5.36, 3.31, 39.21], [-1.01, 3.93, 37.44], [-5.36, 3.31, 35.66], [-1.01, 3.93, 33.89], [-5.36, 3.31, 32.11], [-1.01, 4.01, 30.34], [-5.39, 3.34, 28.65], [-1.2, 3.93, 26.69]], "largest_force_eV_per_A": 0.076}, "run_times": ["structure search with the learned potential PET-MAD and D3 (112 atoms): 171 s on 16 vCPUs (AMD EPYC).", "r²SCAN+rVV10 potentials and edges of a bulk crystal in our DFT code (4 atoms): 4 s on 16 vCPUs (AMD EPYC).", "HSE06 band edges of a bulk crystal in our DFT code (4 atoms): 7 s on 16 vCPUs (AMD EPYC).", "r²SCAN+rVV10 relaxation of a slab in our DFT code, 9 runs (40 to 112 atoms): 166 to 8,628 s each on 16 vCPUs (AMD EPYC, Intel Xeon).", "r²SCAN+rVV10 single point of a slab in our DFT code, 2 runs (112 atoms): 1,554 to 2,081 s each on 60 vCPUs (Intel Xeon).", "r²SCAN+rVV10 single point of a slab in our DFT code, 3 runs (40 to 72 atoms): 103 to 1,333 s each on 16 vCPUs (Intel Xeon)."]}